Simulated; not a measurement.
{"formula": "Ba3LaYS6", "space_group": "R-3c", "property": "Bader charges", "method": {"name": "r²SCAN+rVV10, with Bader's analysis of the density", "program": "our DFT code", "known_error": "In our tests on over 100 crystals, our DFT code's and VASP's mean charges of an element differed by 0.01 e in the median, and by about 0.3 e at most, in perchlorates, where our DFT code's match a calculation with all the electrons."}, "notes": ["A Bader charge is not an oxidation state: in a salt it's usually smaller, and in an alloy it also counts how the atoms share the space.", "Our own script averages the atoms' charges, and gives any maximum of the density on a bond between two like atoms of a non-metal or metalloid to those atoms.", "The remaining notes are on the crystal's structure and ground state.", "The gap in r²SCAN+rVV10 is typically 20 to 30% too narrow, by our tests."], "values": {"mean_charges_e": {"Ba": 1.5, "La": 1.87, "Y": 1.97, "S": -1.39}, "mean_basin_volumes_Å3": {"Ba": 27.1, "La": 22.6, "Y": 13.8, "S": 32.4}}, "structure": {"cell": {"a": 12.216, "c": 14.467}, "sites": [["Ba", "18e", 0.3756, 0, 0.25], ["La", "6a", 0, 0, 0.25], ["Y", "6b", 0, 0, 0], ["S", "36f", 0.0242, 0.1864, 0.3855]], "relaxed_in": "r²SCAN+rVV10", "starting_structure": "a guess, made by putting other elements into another crystal's structure, and relaxing or resizing it with learned potentials"}, "ground_state": {"method": "r²SCAN+rVV10", "program": "our DFT code", "energy_above_hull_meV_per_atom": 0, "magnetic_order": "none"}, "run_times": {"this_property": ["Our DFT code, r²SCAN+rVV10 single point with Bader charges (22 atoms, 80 k-points): 18 s on 16 vCPUs (AMD EPYC)."]}}